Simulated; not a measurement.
{"material": "R-3m Y₂C(10-14) on Pnma CaTiO₃(001)", "family": "metals on semiconductors and insulators", "design": {"substrate": "CaTiO3", "film": "Y2C", "fit": 1}, "method": "One abrupt interface between two stoichiometric slabs in vacuum, at 0 K, with the film strained to the substrate. Indices are on the axes of each space group's standard setting. Each crystal was relaxed beforehand in r²SCAN+rVV10 in VASP. The learned potential PET-MAD ranked its faces and endings, and with D3 chose the arrangement, and but for magnetic metals and some other magnets set the film's thinning and inner displacements and each slab's far face, which DFT holds as they are. r²SCAN+rVV10 in our DFT code (PAW, 480 eV, dipole correction) relaxed up to 6 Å on each side of the interface, and the same atoms of each slab alone, for up to three pairs of endings. The values are those of the pair with the highest work of separation less the cost of its two cuts, which is the potential's less what the bare slabs gain in DFT. Band edges are those of the unstrained bulk crystals in HSE06, plus any spin–orbit shift from r²SCAN in VASP, lined up by the atoms' potentials in each slab's middle, and followed to the interface along any field there.", "check_against_measurements": {"summary": "The barriers were compared with published measurements on 249 pairs, whatever face was measured and with a pair's two barriers related by its measured gap, and were 0.45 eV off for electrons and 0.53 for holes (root mean square), with the largest misses on wide gaps. Their differences between two substrates under one metal beat predicting none, though for electrons only narrowly without the gaps of over 5 eV, but those between two metals on one substrate didn't: they were 0.44 eV off against 0.38, though 70% of those measured at 0.2 eV or more had the right sign. The works were compared with those of 62 pairs, mostly from liquid drops on ceramics or glass and then raised by 28% (the median by which the solid metals' calculated surface energies exceed their liquids' measured surface tensions), and were 0.76 J/m² too high on average, most of all on nitrides, SiC and diamond, and their differences were worse than predicting none (1.04 against 0.54 J/m²). The dipole is unchecked. Where two metals' barriers were calculated to differ by 0.65 eV or more, the measured difference was typically a third of that, so a ranking of metals is the calculation's, and may not hold in real contacts. The 25 electron barriers that were calculated at 0.6 eV or less, with 1.5 eV or more for holes, were 0.5 eV too low on average. About a fifth of the library was added after this comparison: most of its magnets, ordered alloys and semimetals, every crystal of over 24 atoms, and those with Pr, Nd or a noble gas. Eleven electron barriers with those metals, seven of them Cr's, were then 0.77 eV off, or 0.43 without Cr on BN, which was 2.2 eV too low. Three more were stopped unfinished.", "properties": {"electron barrier": {"bar": "missed, with an error in a change of substrate of 0.63 eV, against a bar of 0.40 and 1.31 for predicting no change", "least_change_taken_as_resolved": "0.65 eV"}, "hole barrier": {"bar": "missed, with an error in a change of substrate of 0.80 eV, against a bar of 0.40 and 1.71 for predicting no change", "least_change_taken_as_resolved": "0.8 eV"}}, "failed": {"a barrier's change between two metals on one substrate": "an error of 0.44 eV, against a bar of 0.40 and 0.38 for predicting no change", "work of separation": "an error in a change of 1.04 J/m², against a bar of 0.45 and 0.54 for predicting no change"}}, "known_limit": "Against measurements of liquid metals on crystals with a gap, this method's works of separation did worse than predicting no change. They are those of ideal, clean faces, and can be many times the measured ones, above all on diamond, SiC and nitrides.", "warnings": ["Nothing tests how far the two crystals would react in time, or whether this interface could be grown. Other faces, endings or oxygen contents can give very different values."], "caution": "Some of these results are doubtful; see the notes after them.", "substrate": {"formula": "CaTiO3", "space_group": "Pnma", "lattice_lengths_A": [5.444, 7.62, 5.363], "face": "(001)", "cells_in_the_ending": 1, "outer_planes_before_relaxing": "O₂, O at 0.7 Å, Ca₂Ti₂ at 1.1 Å, O at 1.5 Å", "on_the_relaxed_bare_face": "each element's outermost atom lies at a depth of 0.0 Å for O, 0.7 Å for Ca and 0.9 Å for Ti", "hse06_gap_eV": 3.93, "r2scan_rvv10_gap_without_spin_orbit_coupling_eV": 2.82, "spin_orbit_coupling_included": false, "bare_ionisation_energy_eV": 7.32, "bare_electron_affinity_eV": 3.4}, "film": {"formula": "Y2C", "space_group": "R-3m", "lattice_lengths_A": [3.61, 3.61, 18.305], "face": "(10-14)", "cells_in_the_ending": 1, "outer_planes_before_relaxing": "Y₂C, Y₂C at 2.7 Å", "on_the_relaxed_bare_face": "each element's outermost atom lies at a depth of 0.0 Å for Y and 0.2 Å for C", "note": "The lattice lengths are the unstrained crystal's, and the bare levels the strained film's.", "bare_work_function_eV": 2.83}, "fit": "3 cells of Y₂C(10-14) on 2 of CaTiO₃(001), with [20-2-1] along [010], in 83.0 Å² and 185 atoms; the film is strained by +3.1% and +0.5% in the plane and −1.5% along its normal", "values": {"electron_barrier_eV": 0.18, "hole_barrier_eV": 3.75, "work_of_separation_J_per_m2": 1.3, "shortest_distance_across_A": 2.14, "interface_dipole_eV": -0.75}, "standard_errors": {"electron_barrier_eV": 0.2, "hole_barrier_eV": 0.2, "interface_dipole_eV": 0.2}, "definitions": {"electron_barrier_eV": "The substrate's conduction edge less the Fermi level.", "hole_barrier_eV": "The Fermi level less the substrate's valence edge.", "work_of_separation_J_per_m2": "The energy to part the interface into two relaxed slabs, with the film still strained.", "shortest_distance_across_A": "The shortest distance between an atom of the substrate and one of the film.", "interface_dipole_eV": "How far joining raises the film's levels against the substrate's, from where a common vacuum level puts them.", "standard_errors": "Rough allowances for tied endings, a field in a slab, charge in r²SCAN's bands or a semimetal's gap on the k-mesh. They aren't statistical, and leave out the method's own error."}, "search": ["the learned potential PET-MAD, with D3's dispersion, relaxed 32 placings, and has a work of separation of 1.45 J/m² for this one", "CaTiO₃ ends, before relaxing and in one cell of its face, in O₂, O at 0.7 Å, Ca₂Ti₂ at 1.1 Å, O at 1.5 Å", "Y₂C ends, before relaxing and in one cell of its face, in Y₂C, Y₂C at 2.7 Å"], "other_endings": [], "bonding": "shortest distance across 2.14 Å (Y–O, the film's atom first); contacts within 1.17 times their covalent radii and 0.7 Å of both atoms' shortest: Y–O 8.4 per nm² at 2.14–2.67 Å, Y–Ti 2.4 per nm² at 3.04–3.32 Å", "structure": {"cell_A": [[0.0, 7.62, 0.0], [-10.888, 0.0, 0.0], [0.0, 0.0, 44.8]], "symbols": "O O O Ca Ti Ti Ca O O O O O O Ca Ti Ti Ca O O O O O O Ca Ti Ti Ca O O O O O O Ca Ti Ti Ca O O O O O O Ca Ti Ti Ca O O O O O O Ca Ti Ti Ca O O O O O O Ca Ti Ti Ca O O O O O O Ca Ti Ti Ca O O O O O O Ca Ti Ti Ca O O O O O O Ca Ti Ti Ca O O O O O O Ca Ti Ti Ca O O O O O O Ca Ti Ti Ca O O O O O O Ca Ti Ti Ca O O O O O O Ca Ti Ti Ca O O O Y C Y Y C Y Y C Y Y C Y Y C Y Y C Y Y C Y Y C Y Y C Y Y C Y Y C Y Y C Y Y C Y Y C Y Y C Y", "substrate_atoms": 140, "positions_from_the_learned_potential_A": [[-3.67, 3.75, 7.25], [-3.67, 0.07, 7.25], [-5.63, 5.72, 7.72], [-2.52, 1.91, 8.16], [-5.16, 7.57, 8.17], [-5.16, 3.86, 8.17], [-2.56, 5.72, 7.95], [-0.17, 1.91, 8.18], [-1.64, 4.02, 9.25], [-1.63, 7.42, 9.25], [-4.39, 4.06, 9.8], [-4.39, 7.37, 9.8], [-2.87, 1.9, 10.43], [-0.21, 5.72, 10.82], [-2.65, 0.01, 10.81], [-2.65, 3.81, 10.81], [-5.2, 1.91, 10.88], [-2.61, 5.72, 11.22], [-1.15, 3.5, 11.96], [-1.15, 0.31, 11.96], [-3.86, 3.51, 12.39], [-3.86, 0.3, 12.39], [-5.34, 5.72, 13.11], [-2.5, 1.9, 13.47], [-5.44, 0.0, 13.51], [-5.44, 3.81, 13.51], [-2.95, 5.72, 13.56], [-0.1, 1.9, 13.92], [-1.58, 4.11, 14.64], [-1.58, 7.32, 14.64], [-4.3, 4.11, 15.07], [-4.3, 7.32, 15.07], [-2.82, 1.9, 15.79], [-0.22, 5.72, 16.15], [-2.72, 0.0, 16.2], [-2.72, 3.81, 16.2], [-5.22, 1.9, 16.24], [-2.62, 5.72, 16.6], [-1.14, 3.51, 17.32], [-1.14, 0.3, 17.32], [-3.86, 3.51, 17.76], [-3.86, 0.3, 17.76], [-5.34, 5.72, 18.47], [-2.5, 1.9, 18.83], [-5.44, 0.0, 18.88], [-5.44, 3.81, 18.88], [-2.95, 5.72, 18.92], [-0.1, 1.9, 19.29], [-1.56, 4.08, 20.04], [-1.55, 7.34, 20.05], [-4.28, 4.12, 20.49], [-4.27, 7.3, 20.49], [-2.89, 1.9, 21.25], [-0.18, 5.71, 21.48], [-2.75, 7.59, 21.56], [-2.75, 3.82, 21.55], [-5.28, 1.89, 21.53], [-2.45, 5.71, 21.97], [-1.06, 3.38, 22.7], [-1.07, 0.42, 22.75], [-3.65, 3.67, 23.27], [-3.66, 0.11, 23.27], [-5.15, 5.7, 24.03], [-2.58, 1.88, 24.19], [-5.49, 0.01, 24.06], [-5.48, 3.78, 24.03], [-2.71, 5.7, 24.24], [-10.52, 2.06, 25.0], [-1.48, 3.95, 25.49], [-1.41, 7.5, 25.51], [-9.12, 3.75, 7.25], [-9.12, 0.07, 7.25], [-0.18, 5.72, 7.72], [-7.96, 1.91, 8.16], [-10.6, 7.57, 8.17], [-10.6, 3.86, 8.17], [-8.0, 5.72, 7.95], [-5.61, 1.91, 8.18], [-7.08, 4.02, 9.25], [-7.08, 7.42, 9.25], [-9.84, 4.06, 9.8], [-9.84, 7.37, 9.8], [-8.32, 1.9, 10.43], [-5.65, 5.72, 10.82], [-8.09, 0.01, 10.81], [-8.09, 3.81, 10.81], [-10.64, 1.91, 10.88], [-8.05, 5.72, 11.22], [-6.59, 3.5, 11.96], [-6.59, 0.31, 11.96], [-9.31, 3.51, 12.39], [-9.31, 0.3, 12.39], [-10.79, 5.72, 13.11], [-7.94, 1.9, 13.47], [0.0, 0.0, 13.51], [0.0, 3.81, 13.51], [-8.39, 5.72, 13.56], [-5.54, 1.9, 13.92], [-7.02, 4.11, 14.64], [-7.02, 7.32, 14.64], [-9.75, 4.11, 15.07], [-9.75, 7.32, 15.07], [-8.27, 1.9, 15.79], [-5.67, 5.72, 16.15], [-8.17, 0.0, 16.2], [-8.17, 3.81, 16.2], [-10.66, 1.9, 16.24], [-8.07, 5.72, 16.6], [-6.59, 3.51, 17.32], [-6.59, 0.3, 17.32], [-9.31, 3.51, 17.76], [-9.31, 0.3, 17.76], [-10.79, 5.72, 18.47], [-7.94, 1.9, 18.83], [0.0, 0.0, 18.88], [0.0, 3.81, 18.88], [-8.39, 5.72, 18.92], [-5.54, 1.9, 19.29], [-7.03, 4.12, 20.0], [-7.03, 7.32, 20.01], [-9.74, 4.08, 20.49], [-9.74, 7.36, 20.5], [-8.21, 1.91, 21.24], [-5.72, 5.72, 21.44], [-8.2, 7.59, 21.59], [-8.2, 3.82, 21.57], [-10.62, 1.87, 21.51], [-8.08, 5.72, 22.0], [-6.42, 3.66, 22.51], [-6.43, 0.13, 22.53], [-9.19, 3.6, 23.25], [-9.2, 0.25, 23.27], [-10.81, 5.72, 23.89], [-8.17, 1.87, 24.62], [-0.06, 7.6, 24.2], [-0.04, 3.75, 24.13], [-8.26, 5.72, 24.37], [-5.31, 1.9, 24.26], [-6.92, 3.92, 25.24], [-6.91, 7.45, 25.24], [-2.94, 0.56, 37.55], [-4.76, 2.12, 37.37], [-2.94, 3.82, 37.42], [-1.12, 2.31, 34.98], [-2.94, 4.01, 35.01], [-4.75, 5.73, 34.97], [-2.94, 4.11, 32.55], [-4.75, 5.83, 32.48], [-2.94, 7.54, 32.41], [-1.13, 5.89, 30.01], [-2.94, 7.6, 30.01], [-4.73, 1.71, 29.86], [-2.82, 0.22, 27.47], [-1.17, 1.92, 27.85], [-2.81, 3.52, 27.31], [-6.57, 0.56, 37.55], [-8.39, 2.12, 37.37], [-6.57, 3.82, 37.42], [-4.75, 2.31, 34.98], [-6.57, 4.01, 35.01], [-8.38, 5.73, 34.97], [-6.57, 4.11, 32.55], [-8.38, 5.83, 32.48], [-6.57, 7.54, 32.41], [-4.76, 5.94, 29.98], [-6.58, 0.02, 29.98], [-8.42, 1.7, 29.86], [-6.6, 0.18, 27.39], [-4.63, 1.85, 27.47], [-6.62, 3.49, 27.3], [-10.2, 0.56, 37.55], [-1.13, 2.12, 37.37], [-10.2, 3.82, 37.42], [-8.38, 2.31, 34.98], [-10.2, 4.01, 35.01], [-1.12, 5.73, 34.97], [-10.2, 4.11, 32.55], [-1.12, 5.83, 32.48], [-10.2, 7.54, 32.41], [-8.38, 5.92, 29.97], [-10.22, 7.58, 29.94], [-1.13, 1.69, 30.09], [-10.33, 0.2, 27.48], [-8.44, 1.83, 27.49], [-10.41, 3.34, 27.09]], "relaxed_positions_A": [[-3.67, 3.75, 7.25], [-3.67, 0.07, 7.25], [-5.63, 5.72, 7.72], [-2.52, 1.91, 8.16], [-5.16, 7.57, 8.17], [-5.16, 3.86, 8.17], [-2.56, 5.72, 7.95], [-0.17, 1.91, 8.18], [-1.64, 4.02, 9.25], [-1.63, 7.42, 9.25], [-4.39, 4.06, 9.8], [-4.39, 7.37, 9.8], [-2.87, 1.9, 10.43], [-0.21, 5.72, 10.82], [-2.65, 0.01, 10.81], [-2.65, 3.81, 10.81], [-5.2, 1.91, 10.88], [-2.61, 5.72, 11.22], [-1.15, 3.5, 11.96], [-1.15, 0.31, 11.96], [-3.86, 3.51, 12.39], [-3.86, 0.3, 12.39], [-5.34, 5.72, 13.11], [-2.5, 1.9, 13.47], [-5.44, 0.0, 13.51], [-5.44, 3.81, 13.51], [-2.95, 5.72, 13.56], [-0.1, 1.9, 13.92], [-1.58, 4.11, 14.64], [-1.58, 7.32, 14.64], [-4.3, 4.11, 15.07], [-4.3, 7.32, 15.07], [-2.82, 1.9, 15.79], [-0.22, 5.72, 16.15], [-2.72, 0.0, 16.2], [-2.72, 3.81, 16.2], [-5.22, 1.9, 16.24], [-2.62, 5.72, 16.6], [-1.14, 3.51, 17.32], [-1.14, 0.3, 17.32], [-3.86, 3.51, 17.76], [-3.86, 0.3, 17.76], [-5.34, 5.72, 18.47], [-2.5, 1.9, 18.83], [-5.44, 0.0, 18.88], [-5.44, 3.81, 18.88], [-2.95, 5.72, 18.92], [-0.1, 1.9, 19.29], [-1.58, 4.07, 20.03], [-1.57, 7.36, 20.05], [-4.28, 4.12, 20.5], [-4.28, 7.31, 20.51], [-2.9, 1.91, 21.34], [-0.16, 5.71, 21.48], [-2.75, 7.58, 21.58], [-2.75, 3.84, 21.56], [-5.29, 1.9, 21.51], [-2.42, 5.71, 21.98], [-1.04, 3.38, 22.72], [-1.05, 0.43, 22.79], [-3.63, 3.76, 23.33], [-3.62, 0.04, 23.35], [-5.36, 5.71, 23.86], [-2.59, 1.9, 24.12], [-5.47, 0.02, 24.04], [-5.47, 3.79, 24.02], [-2.63, 5.71, 24.26], [-10.46, 2.06, 25.01], [-1.44, 3.94, 25.49], [-1.3, 7.49, 25.59], [-9.12, 3.75, 7.25], [-9.12, 0.07, 7.25], [-0.18, 5.72, 7.72], [-7.96, 1.91, 8.16], [-10.6, 7.57, 8.17], [-10.6, 3.86, 8.17], [-8.0, 5.72, 7.95], [-5.61, 1.91, 8.18], [-7.08, 4.02, 9.25], [-7.08, 7.42, 9.25], [-9.84, 4.06, 9.8], [-9.84, 7.37, 9.8], [-8.32, 1.9, 10.43], [-5.65, 5.72, 10.82], [-8.09, 0.01, 10.81], [-8.09, 3.81, 10.81], [-10.64, 1.91, 10.88], [-8.05, 5.72, 11.22], [-6.59, 3.5, 11.96], [-6.59, 0.31, 11.96], [-9.31, 3.51, 12.39], [-9.31, 0.3, 12.39], [-10.79, 5.72, 13.11], [-7.94, 1.9, 13.47], [0.0, 0.0, 13.51], [0.0, 3.81, 13.51], [-8.39, 5.72, 13.56], [-5.54, 1.9, 13.92], [-7.02, 4.11, 14.64], [-7.02, 7.32, 14.64], [-9.75, 4.11, 15.07], [-9.75, 7.32, 15.07], [-8.27, 1.9, 15.79], [-5.67, 5.72, 16.15], [-8.17, 0.0, 16.2], [-8.17, 3.81, 16.2], [-10.66, 1.9, 16.24], [-8.07, 5.72, 16.6], [-6.59, 3.51, 17.32], [-6.59, 0.3, 17.32], [-9.31, 3.51, 17.76], [-9.31, 0.3, 17.76], [-10.79, 5.72, 18.47], [-7.94, 1.9, 18.83], [0.0, 0.0, 18.88], [0.0, 3.81, 18.88], [-8.39, 5.72, 18.92], [-5.54, 1.9, 19.29], [-7.04, 4.11, 19.99], [-7.04, 7.33, 19.99], [-9.76, 4.08, 20.48], [-9.76, 7.36, 20.5], [-8.25, 1.9, 21.23], [-5.74, 5.72, 21.45], [-8.19, 7.61, 21.57], [-8.2, 3.82, 21.56], [-10.62, 1.88, 21.5], [-8.08, 5.72, 21.96], [-6.45, 3.62, 22.52], [-6.45, 0.19, 22.53], [-9.17, 3.62, 23.27], [-9.18, 0.22, 23.32], [-10.84, 5.72, 23.89], [-8.13, 1.89, 24.58], [-0.02, 7.59, 24.2], [-0.03, 3.76, 24.15], [-8.08, 5.71, 24.29], [-5.23, 1.9, 24.21], [-6.88, 3.88, 25.26], [-6.88, 7.52, 25.25], [-2.94, 0.5, 37.57], [-4.76, 2.06, 37.38], [-2.94, 3.76, 37.44], [-1.13, 2.24, 34.99], [-2.94, 3.94, 35.03], [-4.76, 5.66, 34.98], [-2.94, 4.05, 32.56], [-4.76, 5.76, 32.49], [-2.94, 7.47, 32.43], [-1.14, 5.87, 30.06], [-2.93, 7.57, 30.01], [-4.74, 1.69, 29.9], [-2.81, 0.23, 27.46], [-1.14, 1.9, 27.84], [-2.79, 3.53, 27.35], [-6.57, 0.5, 37.57], [-8.39, 2.06, 37.38], [-6.57, 3.76, 37.44], [-4.76, 2.24, 34.99], [-6.57, 3.94, 35.03], [-8.39, 5.66, 34.98], [-6.57, 4.05, 32.56], [-8.38, 5.76, 32.49], [-6.57, 7.47, 32.43], [-4.75, 5.9, 30.0], [-6.57, -0.02, 29.99], [-8.4, 1.67, 29.89], [-6.56, 0.19, 27.4], [-4.63, 1.88, 27.54], [-6.58, 3.5, 27.35], [-10.2, 0.5, 37.57], [-1.13, 2.06, 37.38], [-10.2, 3.76, 37.44], [-8.38, 2.24, 34.99], [-10.2, 3.94, 35.03], [-1.13, 5.66, 34.98], [-10.2, 4.05, 32.56], [-1.13, 5.76, 32.49], [-10.2, 7.47, 32.43], [-8.38, 5.89, 29.98], [-10.21, 7.57, 29.96], [-1.12, 1.67, 30.09], [-10.32, 0.21, 27.46], [-8.4, 1.83, 27.52], [-10.35, 3.3, 27.1]], "largest_force_eV_per_A": 0.077}, "notes_on_the_results": {"warnings": ["The Fermi level has reached r²SCAN's own conduction band, whose carriers hold it back, so the barriers are less sure. The edges are read just behind the relaxed atoms."]}, "run_times": ["structure search with the learned potential PET-MAD and D3 (185 atoms): 374 s on 16 vCPUs (AMD EPYC).", "r²SCAN+rVV10 potentials and edges of a bulk crystal in our DFT code (20 atoms): 10 s on 16 vCPUs (AMD EPYC).", "HSE06 band edges of a bulk crystal in our DFT code (20 atoms): 12 s on 60 vCPUs (AMD EPYC).", "r²SCAN+rVV10 relaxation of a slab in our DFT code, 3 runs (45 to 185 atoms): 39 to 348 s each on 16 vCPUs (AMD EPYC, Intel Xeon).", "r²SCAN+rVV10 single point of a slab in our DFT code (185 atoms): 249 s on 60 vCPUs (Intel Xeon).", "r²SCAN+rVV10 single point of a slab in our DFT code, 2 runs (45 to 140 atoms): 42 to 232 s each on 16 vCPUs (AMD EPYC)."]}